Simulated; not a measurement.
{"formula": "Ti4Mn3Ru", "space_group": "P4/mmm", "property": "Bader charges", "method": {"name": "r²SCAN, with Bader's analysis of the density", "program": "our DFT code", "known_error": "In our tests on over 100 crystals, our DFT code's and VASP's mean charges of an element differed by 0.01 e in the median, and by about 0.3 e at most, in perchlorates, where our DFT code's match a calculation with all the electrons."}, "notes": ["Sites are numbered by element in the order of the structure's list, and are given only where an element's atoms differ by 0.05 e or more.", "A Bader charge is not an oxidation state: in a salt it's usually smaller, and in an alloy it also counts how the atoms share the space.", "Our own script averages the atoms' charges, and gives any maximum of the density on a bond between two like atoms of a non-metal or metalloid to those atoms.", "Electrons between the atoms, as in an electride, count as an atom's unless the density has a maximum there.", "The remaining notes are on the crystal's structure and ground state.", "r²SCAN can give a metal moments that are too large, or that the real one lacks, and can choose the wrong order."], "structure": {"cell": {"a": 3.038, "c": 12.112}, "sites": [["Ti", "2g", 0, 0, 0.1303], ["Ti", "2g", 0, 0, 0.3731], ["Mn", "1c", 0.5, 0.5, 0], ["Mn", "2h", 0.5, 0.5, 0.248], ["Ru", "1d", 0.5, 0.5, 0.5]], "relaxed_in": "r²SCAN", "starting_structure": "a guess, made by putting other elements into another crystal's structure, and relaxing or resizing it with learned potentials"}, "values": {"mean_charges_e": {"Ti": 1.19, "Mn": -1.06, "Ru": -1.56}, "charges_of_unlike_sites_e": {"Ti1": 1.09, "Ti2": 1.28, "Mn1": -0.94, "Mn2": -1.12}, "mean_basin_volumes_Å3": {"Ti": 10.2, "Mn": 17.0, "Ru": 20.0}}, "ground_state": {"method": "r²SCAN", "program": "our DFT code", "energy_above_hull_meV_per_atom": 0, "magnetic_order": "ferrimagnetic"}, "run_times": {"this_property": ["Our DFT code, r²SCAN single point with Bader charges (8 atoms, 768 k-points, spin-polarised): 94 s on 4 vCPUs (AMD EPYC)."]}}